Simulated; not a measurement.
{"formula": "K4RaH6", "space_group": "Cmcm", "property": "effective masses", "method": {"name": "r²SCAN without spin–orbit coupling or phonons, as the bare bands' conductivity masses, averaged over each edge's carriers at 300 K", "program": "The DFT code and BoltzTraP2 26.3.1", "known_error": "In our tests against HSE06 with spin–orbit coupling, r²SCAN's mean masses were 8% off for the electrons of 12 semiconductors and 13% off for the holes of nine, which were mostly too light."}, "notes": ["A carrier's mass is the harmonic mean over directions.", "The distance to the next band is the least at one k-point, among the states within 0.1 eV of the edge.", "Coordinates of k are in the reciprocal axes of the conventional cell.", "The remaining notes are on the crystal's structure and ground state.", "Nearly all the compounds of Ra from which the hull is built are copies of like elements' compounds, so a missing competing phase is likelier than usual.", "The gap in r²SCAN is typically 20 to 30% too narrow, by our tests."], "caution": "Some of these results are doubtful; see the notes after them.", "values": {"electron_mass_mₑ": 0.61, "electron_masses_by_direction_mₑ": {"along b": 0.41, "along a": 0.6, "along c": 1.3}, "electron_density_of_states_mass_mₑ": 0.66, "effective_density_of_conduction_states_at_300_K_per_cm3": 1.3e+19, "conduction_bottom_at": "Γ", "distance_to_the_next_conduction_band_eV": 0.0, "hole_mass_mₑ": 3.0, "hole_masses_by_direction_mₑ": {"along a": 1.5, "along c": 3.6, "along b": 12}, "hole_density_of_states_mass_mₑ": 7.1, "effective_density_of_valence_states_at_300_K_per_cm3": 4.7e+20, "valence_top_at": "zone-boundary point k = (0.5, 0.5, 0)", "distance_to_the_next_valence_band_eV": 0.0}, "structure": {"cell": {"a": 3.988, "b": 13.189, "c": 19.064}, "sites": [["K", "8f", 0, 0.0906, 0.1346], ["K", "8f", 0, 0.3615, 0.0433], ["Ra", "4c", 0, 0.834, 0.25], ["H", "4a", 0, 0, 0], ["H", "4c", 0, 0.196, 0.25], ["H", "8f", 0, 0.2671, 0.5969], ["H", "8f", 0, 0.4404, 0.1706]], "relaxed_in": "r²SCAN", "starting_structure": "a guess, made by putting other elements into another crystal's structure, with its cell estimated from like compounds, by learned potentials and a fit to DFT's volumes"}, "ground_state": {"method": "r²SCAN", "program": "dft", "energy_above_hull_meV_per_atom": 36, "magnetic_order": "none"}, "notes_on_the_results": {"notes": ["A check of the slopes at some points suggests that the interpolation makes the holes about 7% too light."]}, "run_times": {"this_property": ["r²SCAN single point with band energies, 5 runs (22 atoms, 24 k-points): from 11 s (bands at 48 k-points) to 41 s (bands at 205 k-points) on 16 vCPUs, summing to 2.2 min.", "r²SCAN single point with band energies (22 atoms, 24 k-points, bands at 1 k-point): 12 s on 4 vCPUs (Intel Xeon).", "BoltzTraP2, band interpolation and Boltzmann transport (22 atoms, 10 bands, 417 irreducible k-points): 6 s on 4 vCPUs (Intel Xeon).", "Together these used 37 vCPU-minutes."]}}